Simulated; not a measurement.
{"property": "migration barrier, by several methods", "host": "GaAs", "host_structure": "zinc-blende", "defect": "interstitial P", "charge": 1, "unpaired_electrons": 0, "definition": "The highest point of the lowest path that was found on which the guest can travel without end in at least one direction, counted from the defect's lowest form (a form is a relaxed local minimum), at a fixed charge and spin. As for diffusion in equilibrium, the path needn't pass through that form, though a guest that starts there has to get out of it first. The guest may take a host atom's site while that atom stays beside it (within 3.3 Å for the lowest form, unless the path has a lower one, and about 4.7 Å on the way, or 0.3 Å more in the larger cell). It leaves out the energy to form the defect, and any trapping at others. That path is r²SCAN's, for travel in all three dimensions. A rough first look in r²SCAN tried the charges +3, +1, 0 and −1. This one was taken as the lowest of those over part of the gap. It needn't be the stable one at a given Fermi level.", "in_every_method": "The structures are r²SCAN's, in fixed supercells on the host's r²SCAN lattice, and the other methods' values are at those. A method shares the doubts of those that it builds on. There is no zero-point, thermal or spin–orbit term, and the two functionals have no added dispersion term. The values are for supercells with no spin polarisation, and a state with opposite moments on two parts of the defect can be lower. A charged cell has a uniform background, and no correction, which would nearly cancel in a barrier.", "check_against_measurements": "The measured barriers were of guests and vacancies, mostly in silicon, all under 2.1 eV, and none of a halogen. RPA+ and CCSD(T) came no nearer than r²SCAN. The search can miss a lower form or path, which no later method would mend, and a measured barrier can include trapping or be along a harder direction.", "methods": [{"method": "r²SCAN", "program": "dft", "how": "Plane-wave PAW DFT, on the host's r²SCAN lattice, with the supercell fixed and all atoms free. Forms were relaxed from many starts and joined by climbing-image elastic bands, in r²SCAN at 420 eV, in 64 sites with 2×2×2 k-points. The search then went on from its low forms and hops in 216 sites with one mean-value k-point. In all it took 121 relaxations and 83 bands in r²SCAN. r²SCAN's barrier is from single points on the deciding structures, at 520 eV with 2×2×2 k-points. Those runs were made earlier, and aren't among the times below.", "known_error": "It missed 20 measured barriers in covalent semiconductors by 0.11 eV on average (at worst 0.75 too low).", "barrier_eV": 0.65}, {"method": "HSE06", "program": "dft", "how": "r²SCAN's value, plus the change from r²SCAN to HSE06 in self-consistent single points, in 64 sites at 520 eV with 2×2×2 k-points.", "known_error": "It missed 20 measured barriers in covalent semiconductors by 0.14 eV on average (at worst 0.76 too low).", "barrier_eV": 0.72}, {"method": "RPA+ on r²SCAN's orbitals", "program": "dft", "how": "r²SCAN's value, plus the change from r²SCAN to exact exchange with random-phase correlation and a local short-range correction, evaluated once on r²SCAN's orbitals. That is for the whole cell of 64 sites at 500 eV, without the cores' correlation, at the one k-point (½, ½, 0).", "known_error": "It missed 19 measured barriers in covalent semiconductors by 0.11 eV on average (at worst 0.78 too low). Another k-point moved its change by up to 0.24 eV in a test with a small gap, and by 0.03 or less in four others.", "doubts": ["Some of these results are doubtful; see the notes after them."], "barrier_eV": 0.65, "each_run_with_its_scf": ["30.4 minutes on 32 vCPUs, with 25 GiB", "29.9 minutes on 32 vCPUs, with 25 GiB"], "notes_on_the_results": {"doubts": ["r²SCAN's gap at that k-point is only 0.47 eV in one structure, and the RPA is unsure at small gaps."]}}, {"method": "RPA+ on HSE06's orbitals", "program": "dft", "how": "HSE06's value, plus the change from HSE06 to exact exchange with random-phase correlation and a local short-range correction, evaluated once on HSE06's orbitals. That is for the whole cell of 64 sites at 500 eV, without the cores' correlation, at the one k-point (½, ½, 0).", "known_error": "It missed 20 measured barriers in covalent semiconductors by 0.11 eV on average (at worst 0.77 too low). Other k-points moved its change by up to 0.05 eV in five hops in Si and Ge.", "barrier_eV": 0.68, "each_run_with_its_scf": ["38.9 minutes on 32 vCPUs, with 32 GiB", "37.9 minutes on 32 vCPUs, with 32 GiB"]}, {"method": "CCSD(T) embedded in RPA+", "program": "dft", "how": "The value in RPA+ on HSE06's orbitals, plus the change when coupled cluster with singles, doubles and perturbative triples replaces it for a region around the defect, in the same cell and at the same k-point. It keeps about 8 to 11 virtual natural orbitals for each occupied one, with an MP2 correction for more. The rest of the crystal stays in RPA+.", "known_error": "It missed 20 measured barriers in covalent semiconductors by 0.11 eV on average (at worst 0.73 too low). A larger region or more virtual orbitals moved it by up to 0.03 eV in five simple closed-shell hops.", "why_null": "It wasn't run, since a region of whole shells, with all the nearest neighbours of the atoms that change, would have over about 48 occupied orbitals, the limit that was set for these machines' memory.", "barrier_eV": null}], "structures": {"about": "r²SCAN's places in the smaller cell, in Å, of the atoms near the change, at the minimum and then at the saddle, where like atoms are paired by nearness. The saddle needn't lie beside the minimum, so the arrows needn't show a single hop, and an atom's periodic image may be nearer to the guest than the place that is shown.", "unit_cell_ang": [[5.667, 0.0, 0.0], [0.0, 5.667, 0.0], [0.0, 0.0, 5.667]], "supercell_ang": [[0.0, -11.334, 0.0], [-11.334, 0.0, 0.0], [0.0, 0.0, -11.334]], "atoms": ["P 0.00 0.00 0.00 → -1.00 0.67 0.06", "Ga -0.52 -2.09 -0.53 → -0.34 -1.39 -0.72", "As -2.11 0.49 0.85 → -2.78 0.61 1.30", "As 0.85 0.48 -2.11 → 0.93 0.16 -2.17", "As -2.10 -2.79 -2.11 → -2.00 -2.63 -2.01", "As 1.00 -3.07 0.99 → 0.89 -2.71 0.85", "Ga -3.39 -1.24 2.18 → -3.59 -1.40 2.37", "Ga -3.52 1.72 -0.69 → -3.67 1.87 -0.71", "Ga -0.61 1.77 2.33 → -0.47 1.75 2.32", "Ga 2.34 1.77 -0.61 → 2.24 1.60 -0.66", "As 0.84 3.09 0.83 → 0.89 3.09 0.79", "As -4.83 0.18 3.61 → -4.93 0.18 3.70"]}, "run_times": ["r²SCAN single point, in the DFT code, 2 runs (65 atoms): 30 to 39 s each on 16 vCPUs (AMD EPYC).", "HSE06 single point, in the DFT code, 2 runs (65 atoms): 181 to 205 s each on 16 vCPUs (AMD EPYC).", "RPA+ single point on r²SCAN's orbitals, in the DFT code, 2 runs (65 atoms): 1,796 to 1,827 s each on 32 vCPUs (AMD EPYC).", "RPA+ single point on HSE06's orbitals, in the DFT code, 2 runs (65 atoms): 2,274 to 2,333 s each on 32 vCPUs (AMD EPYC)."]}